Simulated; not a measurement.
{"formula": "Tl2Se2O5", "space_group": "P1", "property": "band gap", "method": {"name": "HSE06, without phonons or spin–orbit coupling, but for the values that name the coupling", "program": "dft", "known_error": "In our tests on crystals other than halides to which it gave 4 to 6 eV, HSE06 missed 14 measured band gaps by 0.4 eV on average, nearly always too narrow, and 28 edges of absorption by as much, either way."}, "notes": ["The change that spin–orbit coupling makes to the gap is from HSE06 made self-consistent with it.", "Coordinates of k are in the reciprocal axes of the conventional cell."], "caution": "The crystal's structure or ground state is in some doubt; see the notes after the results.", "structure": {"cell": {"a": 4.787, "b": 6.037, "c": 7.38, "alpha": 66.42, "beta": 71.58, "gamma": 89.73}, "sites": [["Tl", "1a", 0, 0, 0], ["Tl", "1a", 0.2962, 0.7392, 0.5947], ["Se", "1a", 0.4436, 0.3767, 0.1085], ["Se", "1a", 0.8621, 0.2933, 0.5042], ["O", "1a", 0.1475, 0.3911, 0.033], ["O", "1a", 0.2722, 0.3837, 0.3671], ["O", "1a", 0.4949, 0.0837, 0.1841], ["O", "1a", 0.8312, 0.9914, 0.5981], ["O", "1a", 0.8542, 0.3586, 0.7051]], "relaxed_in": "r²SCAN", "starting_structure": "a guess, made by putting other elements into another crystal's structure, and relaxing or resizing it with learned potentials"}, "values": {"band_gap_eV": 4.3, "gap_type": "indirect", "valence_top_at": "zone-boundary point k = (0.5, 0.5, 0.5)", "conduction_bottom_at": "zone-boundary point k = (0.5, 0, 0)", "least_direct_gap_eV": 4.38, "least_direct_gap_at": "zone-boundary point k = (0.5, 0, 0)", "band_gap_with_spin_orbit_eV": 4.17, "least_direct_gap_with_spin_orbit_eV": 4.34}, "ground_state": {"method": "r²SCAN", "program": "dft", "energy_above_hull_meV_per_atom": 0, "band_gap_eV": 3.53, "band_gap_with_spin_orbit_eV": 3.46, "magnetic_order": "none"}, "notes_on_the_results": {"notes": ["The remaining notes are on the crystal's structure and ground state.", "Learned potentials relaxed some other structures of this formula and put them higher, and DFT didn't calculate them, so one may still be lower."]}, "run_times": {"this_property": ["HSE06 single point with band energies (9 atoms, 36 k-points, bands at 9 k-points): 10 s on 16 vCPUs (AMD EPYC).", "HSE06 single point with band energies (9 atoms, 36 k-points, bands at 3 k-points): 15 s on 16 vCPUs (Intel Xeon).", "HSE06+SOC single point with band energies (9 atoms, 36 k-points, bands at 3 k-points): 6.7 min on 16 vCPUs (Intel Xeon).", "Together these used 1.9 vCPU-hours."]}}